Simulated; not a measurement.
{"property": "how strain changes a point defect's energies", "host": "α-Al2O3", "formula": "Al2O3", "defect": "C on a site of Al paired with La on a site of Al", "symbol": "C_Al–La_Al", "method": "Plane-wave PAW DFT, in a supercell of 190 sites with one k-point away from Γ, Gaussian smearing of 0.01 eV and no symmetry, at 0 K and without vibrations, dispersion or spin–orbit coupling. Each charge starts from its own lowest site, structure and spin, which a search of many sites, rebonded shapes and random moves had found in r²SCAN and HSE06, without strain and with an older build. HSE06 relaxed the atoms to 0.005 eV/Å without strain, and to 0.01 at each strain of the series. DD-r²SCAN and r²SCAN each moved the atoms again, without strain. Each method has its own lattice and elastic constants, and its cutoff's middle is 510 eV in HSE06, 570 eV in DD-r²SCAN and 570 eV in r²SCAN. DD-r²SCAN is a dielectric-dependent global hybrid on r²SCAN, whose 32.2% of exact exchange is the inverse of r²SCAN's optical permittivity. G₀W₀ gives only the slope of the host's gap, on r²SCAN's orbitals and lattice and among 4×4×4 k-points. Each relaxed cell was searched for lower electronic states, with an open shell's net spin held. A strained one starts from the unstrained structure and magnetic order, so another form may come lower under strain. Dipoles come from the stress less the perfect supercell's, averaged over the defect's own symmetry. Charged formation energies have Kumagai and Oba's correction, with r²SCAN's static permittivity and its slope in the strain. Their dipoles take the band edge's own slope, in place of the program's estimated offset.", "known_error": "Against measurements, and as a share of their mean size, HSE06 missed the volumes of 12 dopants in Si, Ge, GaAs and diamond by 20% on average, the pressure shifts of 16 levels in Si, Ge, GaAs and InP by 19%, and the traceless dipoles of 6 defects in Si and diamond by 26%, with every clear sign right. Most of those levels' shifts are largely the band's own. No other host was checked, and so no oxide or nitride.", "definitions": "Strain and stress are positive in tension. The conventional cell's a lies along x and its b in the plane of x and y, and tensors are listed as xx, yy, zz, yz, xz and xy. The elastic dipole is minus the formation energy's slope in the strain, with the atoms' chemical potentials fixed. The relaxation volume is that energy's slope in the pressure, where 1 Å³ is 6.24 meV/GPa. It's the crystal's change of volume at a fixed number of sites. An atom's listed neighbours are only its nearest, and may leave out bonds that are over about a tenth longer. A charged defect's values depend on where its electrons go, and have the Fermi level tied to the valence band's top unless they name the conduction band. Where a strain splits either edge, dipoles and slopes take its mean, while the series takes the highest valence state and the lowest conduction one. Under biaxial strain the crystal is a film on the named plane with a free face, and under uniaxial stress a bar along the named direction with free sides, both by linear elasticity. Slopes are for the printed orientation under each equivalent plane or direction. The series takes at each sign the one that lowers the energy most, as if the defect could turn. Each charge is oriented and turned by itself, so the difference of two charges' printed slopes needn't be a level's. The values hold only for the printed form and its copies under the host's symmetry. Any form on an unlike site or along an unlike bond wasn't strained, though it can lie close in energy and have slopes of the other sign.", "notes": ["By the search it can also take the charge -5, -4, -3, -2, -1 and +3, at which it wasn't strained.", "All the methods share a supercell and k-point that needn't have the host's symmetry. Where an unpaired electron has nearly equal orbitals to choose from, that can pick one or turn the dipole."], "host_crystal": {"space_group": "R-3c", "a_b_c_Å": {"HSE06": [4.753, 4.753, 12.98], "DD-r²SCAN": [4.719, 4.719, 12.89], "r²SCAN": [4.759, 4.759, 12.996]}, "volume_per_atom_Å3": {"HSE06": 8.46, "DD-r²SCAN": 8.29, "r²SCAN": 8.5}, "bulk_modulus_GPa": {"HSE06": 258, "DD-r²SCAN": 277, "r²SCAN": 255}, "elastic_constants_in_HSE06_GPa": {"C11": 500, "C12": 166, "C13": 121, "C14": 21, "C24": -21, "C33": 503, "C44": 150, "C56": 21, "C66": 167}, "band_gap_eV": {"HSE06": 8.17, "DD-r²SCAN": 10.51, "r²SCAN": 7.15}, "gap_under_pressure_meV_per_GPa": {"HSE06": 51.3, "DD-r²SCAN": 50.2, "r²SCAN": 49.6, "G₀W₀": 56.8}, "dipole_to_add_per_unit_charge_for_the_conduction_band_in_HSE06_eV": [17.6, 17.6, 5.3, 0.0, 0.0, 0.0]}, "states": [{"charge": 2, "net_spin_μB": 1, "structure_in_HSE06": {"point_group_within_0.04_Å": "1", "in_words": "One C lies between the sites, with 3 O at 1.28 to 1.29 Å. One La has 3 O at 2.13 to 2.17 Å, 3 O at 2.44 to 2.54 Å, 3 O at 2.84 to 2.99 Å and 2 Al at 3.05 to 3.07 Å, and lies 0.54 Å from a site of Al, which in the perfect crystal has 6 neighbours at a mean 1.91 Å. A site of Al, which in the perfect crystal has 6 neighbours at a mean 1.91 Å, is empty, with 3 O at 1.57 to 1.65 Å, 1 O at 1.85 Å and 2 O at 2.09 to 2.17 Å from its middle. The host's other largest moves are O by 0.65 Å, O by 0.46 Å, O by 0.39 Å and O by 0.37 Å. The largest moments, in μB, are 0.47 on O and 0.34 on O.", "nearest_atoms_Å": ["C -0.01 -0.88 0.95", "La -0.02 1.71 -0.96", "O 0.63 0.23 0.99", "O -1.29 -0.88 1.00", "O 0.65 -1.99 0.91", "O -1.00 -0.14 -1.37", "O 1.53 -0.80 -1.44", "O 2.07 2.01 -1.32", "O -1.06 3.58 -1.31", "O -0.84 -2.20 -1.44", "O -1.48 1.95 0.97", "O 0.81 3.13 0.94", "O 0.91 0.58 -3.40", "O -1.58 1.79 -3.36", "Al -2.39 3.33 0.06", "Al -2.50 0.45 -2.25"]}, "Bader_charges_and_volumes_in_HSE06": "C +2.40 e and 2.4 Å³; La +2.16 e and 15.0 Å³; the perfect host's Al +2.59 e and 3.1 Å³; the perfect host's O -1.72 e and 12.0 Å³", "elastic_dipole_eV": {"HSE06": [26.4, 20.9, 44.7, 4.7, -1.3, 4.4], "DD-r²SCAN": [28.2, 22.5, 46.4, 4.9, -1.2, 4.6], "r²SCAN": [26.1, 22.3, 44.0, 4.2, -0.9, 4.1]}, "relaxation_volume_Å3": {"HSE06": 19.4, "DD-r²SCAN": 19.0, "r²SCAN": 19.6}, "relaxation_volume_with_the_Fermi_level_at_the_conduction_band_Å3": {"HSE06": 35.8, "DD-r²SCAN": 35.1, "r²SCAN": 35.5}, "slopes_of_the_formation_energy": {"meV_per_%_of_biaxial_strain": {"(0 0 1)": {"HSE06": -257, "DD-r²SCAN": -284, "r²SCAN": -277}}, "meV_per_%_of_strain_under_uniaxial_stress": {"[1 0 0]": {"HSE06": -117, "DD-r²SCAN": -128, "r²SCAN": -115}, "[0 1 0]": {"HSE06": -25, "DD-r²SCAN": -32, "r²SCAN": -41}, "[1 1 0]": {"HSE06": -128, "DD-r²SCAN": -140, "r²SCAN": -137}}}}, {"charge": 1, "net_spin_μB": 0, "structure_in_HSE06": {"point_group_within_0.1_Å": "1", "in_words": "One C lies between the sites, with 3 O at 1.28 to 1.29 Å. One La has 3 O at 2.06 to 2.18 Å, 3 O at 2.46 to 2.58 Å and 3 O at 2.85 to 2.98 Å, and lies 0.53 Å from a site of Al, which in the perfect crystal has 6 neighbours at a mean 1.91 Å. A site of Al, which in the perfect crystal has 6 neighbours at a mean 1.91 Å, is empty, with 3 O at 1.58 to 1.63 Å and 3 O at 1.95 to 2.21 Å from its middle. The host's other largest moves are O by 0.54 Å, O by 0.45 Å, O by 0.44 Å and O by 0.39 Å.", "nearest_atoms_Å": ["C 0.00 -0.89 0.95", "La -0.02 1.74 -0.97", "O 0.63 0.22 1.00", "O -1.29 -0.90 0.99", "O 0.66 -2.00 0.93", "O -1.04 0.00 -1.38", "O 1.53 -0.83 -1.40", "O 2.10 1.98 -1.31", "O -1.10 3.60 -1.31", "O -0.76 -2.34 -1.42", "O -1.50 1.95 0.99", "O 0.82 3.12 0.97", "O 0.92 0.55 -3.38", "O -1.61 1.80 -3.39", "O 0.74 3.34 -3.37"]}, "Bader_charges_and_volumes_in_HSE06": "C +2.40 e and 2.5 Å³; La +2.12 e and 15.1 Å³", "elastic_dipole_eV": {"HSE06": [29.5, 28.9, 37.4, 4.5, 0.2, 3.0], "DD-r²SCAN": [31.5, 30.9, 38.8, 4.7, 0.2, 3.0], "r²SCAN": [29.7, 29.1, 37.3, 4.5, 0.1, 3.0]}, "relaxation_volume_Å3": {"HSE06": 20.0, "DD-r²SCAN": 19.6, "r²SCAN": 20.2}, "relaxation_volume_with_the_Fermi_level_at_the_conduction_band_Å3": {"HSE06": 28.2, "DD-r²SCAN": 27.7, "r²SCAN": 28.2}, "slopes_of_the_formation_energy": {"meV_per_%_of_biaxial_strain": {"(0 0 1)": {"HSE06": -404, "DD-r²SCAN": -436, "r²SCAN": -412}}, "meV_per_%_of_strain_under_uniaxial_stress": {"[1 0 0]": {"HSE06": -137, "DD-r²SCAN": -149, "r²SCAN": -141}, "[0 1 0]": {"HSE06": -111, "DD-r²SCAN": -123, "r²SCAN": -115}, "[1 1 0]": {"HSE06": -177, "DD-r²SCAN": -190, "r²SCAN": -181}}}}, {"charge": 0, "net_spin_μB": 1, "structure_in_HSE06": {"point_group_within_0.04_Å": "1", "in_words": "One C lies between the sites, with 3 O at 1.33 to 1.42 Å. One La has 3 O at 2.11 to 2.19 Å, 3 O at 2.44 to 2.55 Å, 4 O at 2.81 to 2.96 Å and 1 Al at 2.98 Å, and lies 0.62 Å from a site of Al, which in the perfect crystal has 6 neighbours at a mean 1.91 Å. A site of Al, which in the perfect crystal has 6 neighbours at a mean 1.91 Å, is empty, with 1 O at 1.62 Å and 5 O at 1.85 to 2.13 Å from its middle. The host's other largest moves are O by 0.63 Å, O by 0.48 Å, O by 0.37 Å and O by 0.31 Å. The largest moments, in μB, are 0.56 on C.", "nearest_atoms_Å": ["C 0.57 -1.04 0.34", "La -0.30 1.82 -0.71", "O 0.92 0.04 -0.36", "O 0.70 -2.21 -0.29", "O 1.26 -0.89 1.57", "O -2.06 -0.56 -0.53", "O -1.04 0.59 1.71", "O -2.39 1.89 -0.45", "O -1.03 -2.13 1.83", "O 0.65 3.76 -0.46", "O -1.08 0.66 -2.71", "O 1.28 1.88 -2.68", "O -1.00 3.29 -2.68", "O 1.35 2.04 1.57", "O -1.16 3.32 1.61", "Al -2.77 0.55 -1.82"]}, "Bader_charges_and_volumes_in_HSE06": "C +1.75 e and 4.2 Å³; La +2.14 e and 14.9 Å³", "elastic_dipole_eV": {"HSE06": [47.4, 31.1, 18.9, 1.7, -3.5, -2.0], "DD-r²SCAN": [50.3, 33.3, 19.9, 1.8, -3.6, -2.1], "r²SCAN": [47.3, 31.2, 19.0, 1.7, -3.5, -1.9]}, "relaxation_volume_Å3": {"HSE06": 19.9, "DD-r²SCAN": 19.7, "r²SCAN": 20.1}, "slopes_of_the_formation_energy": {"meV_per_%_of_biaxial_strain": {"(0 0 1)": {"HSE06": -694, "DD-r²SCAN": -740, "r²SCAN": -695}}, "meV_per_%_of_strain_under_uniaxial_stress": {"[1 0 0]": {"HSE06": -346, "DD-r²SCAN": -368, "r²SCAN": -346}, "[0 1 0]": {"HSE06": -208, "DD-r²SCAN": -225, "r²SCAN": -211}, "[1 1 0]": {"HSE06": -176, "DD-r²SCAN": -190, "r²SCAN": -179}}}}], "levels": [{"transition": "(+2/+1)", "above_the_valence_band_eV": {"HSE06": 1.13, "DD-r²SCAN": 2.12, "r²SCAN": 0.54}, "growth_of_its_distance_from_the_valence_band_meV_per_GPa": {"HSE06": 4, "DD-r²SCAN": 4, "r²SCAN": 4}, "growth_of_its_distance_from_the_conduction_band_meV_per_GPa": {"HSE06": 47, "DD-r²SCAN": 46, "r²SCAN": 46}}, {"transition": "(+1/0)", "notes": ["These charges' lowest forms are different centres, on unlike sites, along unlike axes or with their parts exchanged. So this level and its shifts hold only if the defect can move from one to the other."], "above_the_valence_band_eV": {"HSE06": 4.52, "DD-r²SCAN": 5.4, "r²SCAN": 3.61}, "growth_of_its_distance_from_the_valence_band_meV_per_GPa": {"HSE06": -1, "DD-r²SCAN": 0, "r²SCAN": -1}, "growth_of_its_distance_from_the_conduction_band_meV_per_GPa": {"HSE06": 52, "DD-r²SCAN": 50, "r²SCAN": 50}}], "agreement_of_the_methods": "Each of the defect's volumes and slopes has 3 methods. Of the 19 that aren't close to zero, they agree on every sign, and their range is a median 7% of the largest size.", "series_in_HSE06": {"hydrostatic_pressure": {"volume_change_%": [-1.5, 0.0, 1.5], "pressure_GPa": [3.99, 0.0, -3.74], "band_gap_eV": [8.369, 8.17, 7.973], "charge_+2": {"change_in_formation_energy_meV": [466, 0, -467], "the_same_at_the_conduction_band_meV": [864, 0, -861], "mean_distance_from_C_to_its_3_nearest_O_Å": [1.285, 1.286, 1.287], "mean_distance_from_La_to_its_3_nearest_O_Å": [2.137, 2.148, 2.159]}, "charge_+1": {"change_in_formation_energy_meV": [481, 0, -484], "the_same_at_the_conduction_band_meV": [680, 0, -681], "mean_distance_from_C_to_its_3_nearest_O_Å": [1.286, 1.287, 1.288], "mean_distance_from_La_to_its_3_nearest_O_Å": [2.125, 2.134, 2.143]}, "charge_0": {"change_in_formation_energy_meV": [480, 0, -480], "mean_distance_from_C_to_its_3_nearest_O_Å": [1.36, 1.361, 1.363], "mean_distance_from_La_to_its_3_nearest_O_Å": [2.148, 2.158, 2.168]}, "(+2/+1)_above_the_valence_band_eV": [1.148, 1.133, 1.117], "(+1/0)_between_different_centres_above_the_valence_band_eV": [4.516, 4.517, 4.521]}, "biaxial_strain_on_(0 0 1)": {"strain_%": [-2.0, -1.0, 0.0, 1.0, 2.0], "stress_GPa": [-13.01, -6.29, 0.0, 5.88, 11.37], "volume_change_per_unit_strain": 1.52, "band_gap_eV": [8.594, 8.408, 8.17, 7.843, 7.519], "rise_of_the_valence_top_beyond_its_mean_slope_meV": [222, 88, 0, -2, -6], "charge_+2": {"change_in_formation_energy_meV": [948, 431, 0, -268, -554], "the_same_at_the_conduction_band_meV": [1795, 907, 0, -922, -1856], "mean_distance_from_C_to_its_3_nearest_O_Å": [1.281, 1.284, 1.286, 1.288, 1.29], "mean_distance_from_La_to_its_3_nearest_O_Å": [2.124, 2.136, 2.148, 2.16, 2.173]}, "charge_+1": {"change_in_formation_energy_meV": [1025, 491, 0, -410, -830], "the_same_at_the_conduction_band_meV": [1449, 729, 0, -737, -1481], "mean_distance_from_C_to_its_3_nearest_O_Å": [1.281, 1.284, 1.287, 1.289, 1.291], "mean_distance_from_La_to_its_3_nearest_O_Å": [2.111, 2.122, 2.134, 2.146, 2.158]}, "charge_0": {"change_in_formation_energy_meV": [1390, 694, 0, -693, -1387], "mean_distance_from_C_to_its_3_nearest_O_Å": [1.358, 1.36, 1.361, 1.363, 1.364], "mean_distance_from_La_to_its_3_nearest_O_Å": [2.128, 2.143, 2.158, 2.174, 2.19]}, "(+2/+1)_above_the_valence_band_eV": [1.21, 1.193, 1.133, 0.991, 0.858], "(+1/0)_between_different_centres_above_the_valence_band_eV": [4.883, 4.721, 4.517, 4.234, 3.96]}, "uniaxial_stress_along_[1 0 0]_unless_another_is_named": {"strain_%": [-1.0, 0.0, 1.0], "stress_GPa": [-4.3, 0.0, 4.23], "volume_change_per_unit_strain": 0.53, "band_gap_eV": [8.242, 8.17, 8.053], "rise_of_the_valence_top_beyond_its_mean_slope_meV": [40, 0, 0], "charge_+2": {"direction": ["[0 1 0]", null, "[1 1 0]"], "change_in_formation_energy_meV": [100, 0, -131], "the_same_at_the_conduction_band_meV": [244, 0, -365], "mean_distance_from_C_to_its_3_nearest_O_Å": [1.285, 1.286, 1.286], "mean_distance_from_La_to_its_3_nearest_O_Å": [2.145, 2.148, 2.153]}, "charge_+1": {"direction": ["[0 1 0]", null, "[1 1 0]"], "change_in_formation_energy_meV": [148, 0, -183], "the_same_at_the_conduction_band_meV": [220, 0, -300], "mean_distance_from_C_to_its_3_nearest_O_Å": [1.286, 1.287, 1.287], "mean_distance_from_La_to_its_3_nearest_O_Å": [2.13, 2.134, 2.139]}, "charge_0": {"direction": ["[1 1 0]", null, "[1 0 0]"], "change_in_formation_energy_meV": [174, 0, -352], "mean_distance_from_C_to_its_3_nearest_O_Å": [1.36, 1.361, 1.361], "mean_distance_from_La_to_its_3_nearest_O_Å": [2.154, 2.158, 2.164]}, "(+2/+1)_above_the_valence_band_eV": [1.181, 1.133, 1.081], "(+1/0)_between_different_centres_above_the_valence_band_eV": [4.543, 4.517, 4.348]}}, "run_times": ["HSE06 relaxation and search for lower states of the perfect supercell, in the DFT code (190 atoms): 35 s on one H200.", "HSE06 relaxation and search for lower states, in the DFT code, 3 runs (190 atoms): 27 to 33 s each on one H100.", "HSE06 relaxations and searches for lower states under strain of the perfect supercell, in the DFT code (190 atoms): 43 s on one H100.", "HSE06 relaxations and searches for lower states under strain of the perfect supercell, in the DFT code, 4 runs (190 atoms): 38 to 74 s each on one H200.", "HSE06 relaxations and searches for lower states under strain, in the DFT code, 3 runs (190 atoms): 164 to 173 s each on one H100.", "DD-r²SCAN relaxation and search for lower states of the perfect supercell, in the DFT code (190 atoms): 36 s on one H200.", "DD-r²SCAN relaxation and search for lower states, in the DFT code, 3 runs (190 atoms): 36 to 57 s each on one H100.", "r²SCAN relaxation and search for lower states of the perfect supercell, in the DFT code (190 atoms): 118 s on 8 vCPUs (AMD EPYC).", "r²SCAN relaxation and search for lower states, in the DFT code, 3 runs (190 atoms): 168 to 363 s each on 8 vCPUs (AMD EPYC 9755)."]}